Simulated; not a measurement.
{"reaction": "MoH2(EtCp)2 + CH3OH → MoH(CH3O)(EtCp)2 + H2", "what": "Protolysis in the gas: the CH3O of CH3OH takes the place of H on Mo, and that leaves with its H.", "abbreviations": {"EtCp": "ethylcyclopentadienyl, C7H9"}, "about": "One reaction of two uncharged molecules in the gas. The first is a precursor for atomic layer or chemical vapour deposition, a fragment of one or the product of its earlier exchanges, and the other a co-reactant, etchant, by-product or radical that it may meet. Such reactions run where doses overlap, and are only analogues of those on a surface. The reaction was listed by rule, so the same pair may react faster in another way, and its molecules may never have been made. Each is taken as a monomer, though some, such as BH3 and many of Al's, dimerise. Formulas show which atoms are joined, and no multiple bonds.", "method": {"program": "PySCF 2.15.1, in Gaussian basis sets with density fitting. Elements beyond Kr have scalar-relativistic core potentials, and lighter ones no relativity.", "search": "The learned potential OrbMol-v2 searched each molecule's shapes, conformers and spins. It sought the path from random guesses with the bonds half made, and by drawing the free molecules together, and followed each saddle down on both sides. Isomers of one complex are taken to interconvert freely.", "structures": "The lowest few forms of each molecule and the lowest path's saddles were relaxed in ωB97X-D3(BJ), in def2-TZVP with def2-SVP on C and H. So were that path's intermediates, and the reactants' complex and the deepest one where the potential binds them by over 34 kJ/mol, in one whole spin. That functional also gave the harmonic vibrations (by finite differences), the dipoles, the Mayer bond orders and the Hirshfeld charges, whose free atoms are spherical, spin-restricted Hartree–Fock ones.", "energies": "Single points on those structures in def2-TZVPD, with no counterpoise correction. ωB97M-V is the main method, and each molecule has the spin that is lowest in it. Open shells are unrestricted, and so is a singlet saddle, pair's complex or molecule with a partly filled d shell, where ωB97X-D3(BJ) finds that lower. Those states were tested for stability only in that functional, from which the others start. The d⁰ molecules of Cr, Ru and Os were tested too, unless a doubt says otherwise, but are taken as open shells only where all four functionals prefer that by 8 kJ/mol or more, since exact exchange favours it. Other singlet molecules are restricted and untested. r²SCAN has no exact exchange, and usually puts barriers too low. Spin–orbit coupling is left out, but for the levels of free O, OH and halogen atoms, which are from separate first-order PBE0 runs in our DFT code.", "thermal_terms": "Ideal gases at 1 bar, of rigid rotors with unscaled harmonic vibrations, each in one conformer. The entropy of modes under about 100 cm⁻¹ is damped by Grimme's formula. All the methods share these terms.", "rates": "Transition-state theory from the free reactants over each saddle, with Eckart's tunnelling. That is in series with their meeting, as hard spheres 5 Å across, and with the products' parting, by detailed balance with such a meeting (or for a single product, with its falling apart at kT/h). They're forward rates, in the limit of high pressure, with any complex in a steady state. An error of 10 kJ/mol changes one eightfold at 300 °C. The shared entropies' error can be tenfold too, and isn't in the spread."}, "known_errors": ["Against measurements on small molecules, ωB97M-V missed three of our five marks. Its reaction enthalpies are off by 7 kJ/mol on average (8%) in 27 cases with no transition metal, which passed, and by 20 (24%) in 14 with one, which missed. Its 16 rates of abstraction are off threefold on average, which passed. Its 12 other rates are off twentyfold, and their changes between like cases by 106%, which missed. The worst are its only two of transition metals: Ti(NMe2)4 with NH3 is ten million times too slow, for no known reason, and Fe(CO)4 with H2, which changes spin, 20,000 times too fast. Its 20 activation energies are off by 7 kJ/mol (42%), which missed. In that order CCSD(T), which lacks that Ti case, is off by 6%, 16%, elevenfold, eightfold and 21%. Four more cases have no calculated rate. Nearly all the rates are of silanes and germanes, and none is of Mo, W, Ru, Rh or Ir, nor of an exchange between centres, a silylation, an addition to an oxo or a transfer of O.", "In 47 random cases with a rate, most of them small, a separate search from other random starts gave one over ten times higher in 1 (2%), by 300,000 times, and over ten times lower in 2.", "DFT refines only the potential's lowest saddle for a stage, unless that fails. "], "molecules": {"MoH2(EtCp)2": {"spin": "singlet", "reacting_bonds": ["Mo–H 1.67 Å, order 0.84"], "charges_e": ["Mo +0.35"], "dipole_D": 0.99, "symmetry_number": 1}, "CH3OH": {"spin": "singlet", "reacting_bonds": ["H–O 0.96 Å, order 0.98"], "dipole_D": 1.78, "symmetry_number": 1}, "MoH(CH3O)(EtCp)2": {"spin": "singlet", "reacting_bonds": ["Mo–O 2.03 Å, order 0.72"], "charges_e": ["Mo +0.48"], "dipole_D": 1.8, "symmetry_number": 1}, "H2": {"spin": "singlet", "reacting_bonds": ["H–H 0.76 Å, order 1.00"], "dipole_D": 0.0, "symmetry_number": 2}}, "reaction_enthalpy_at_298_K_kJ_mol": {"ωB97M-V": 7.7, "PW6B95-D3(BJ)": 2.4, "PBE0-D3(BJ)": 15.8, "r²SCAN-D4": -8.6, "range": "24.4 kJ/mol, 283% of their mean size", "signs": "differ"}, "of_which_zero_point_kJ_mol": -15.8, "reaction_entropy_at_298_K_J_mol_K": -74.3, "ωB97M-V_reaction_free_energy_at_1_bar_kJ_mol": {"100 °C": 35.2, "200 °C": 41.9, "300 °C": 48.2, "400 °C": 54.2}, "paths": [{"whole_spin": "singlet", "tries": 224, "path": "The lowest found. A lower one may exist.", "stages": [{"imaginary_mode_cm-1": "1050i", "enthalpy_over_the_free_reactants_at_298_K_kJ_mol": {"ωB97M-V": 222.4, "PW6B95-D3(BJ)": 211.6, "PBE0-D3(BJ)": 213.8, "r²SCAN-D4": 194.5, "range": "27.9 kJ/mol, 13% of their mean size", "signs": "agree"}, "of_which_zero_point_kJ_mol": -9.5, "entropy_at_298_K_J_mol_K": -172.2, "parting": ["Mo–H 2.39 Å, order 0.33", "H–O 1.36 Å, order 0.24"], "forming": ["Mo–O 2.69 Å, order 0.31", "H–H 0.93 Å, order 0.62"], "other_bonds_between_the_two": ["Mo–H 2.41 Å, order 0.15"], "charge_on_the_first_reactants_atoms_e": 0.34, "structure_Å": "Mo 0.00 0.00 0.00; C 3.17 -0.11 2.59; H 2.90 -1.03 2.05; H 4.00 0.38 2.05; H 3.55 -0.40 3.58; C 1.97 0.82 2.73; H 2.27 1.73 3.27; H 1.17 0.34 3.32; C 1.35 1.25 1.43; C 0.10 1.91 1.31; H -0.60 2.02 2.13; C -0.14 2.27 -0.04; H -1.00 2.81 -0.42; C 1.00 1.81 -0.79; H 1.17 1.99 -1.85; C 1.91 1.16 0.11; H 2.88 0.75 -0.15; C 1.90 -3.60 0.42; H 2.10 -4.53 0.99; H 2.24 -2.75 1.03; H 2.52 -3.64 -0.49; C 0.42 -3.48 0.09; H -0.19 -3.53 1.01; H 0.11 -4.34 -0.53; C 0.04 -2.24 -0.67; C 0.89 -1.41 -1.48; H 1.96 -1.55 -1.62; C 0.05 -0.46 -2.16; H 0.38 0.24 -2.92; C -1.30 -0.66 -1.74; H -2.18 -0.11 -2.07; C -1.29 -1.75 -0.83; H -2.15 -2.12 -0.27; H -2.30 0.21 0.64; H 0.74 -0.97 1.09; C -1.24 -1.61 2.90; H -1.72 -1.65 3.89; H -1.88 -2.20 2.21; H -0.28 -2.16 2.99; O -1.05 -0.30 2.46; H -1.92 0.00 1.46"}], "lowest_complexes_found": [{"what": "the reactants' complex", "enthalpy_over_the_free_reactants_at_298_K_kJ_mol": {"ωB97M-V": -30.8, "PW6B95-D3(BJ)": -29.0, "PBE0-D3(BJ)": -31.2, "r²SCAN-D4": -30.7, "range": "2.2 kJ/mol, 7% of their mean size", "signs": "agree"}, "entropy_at_298_K_J_mol_K": -152.0, "parting": ["Mo–H 1.67 Å, order 0.84", "H–O 0.97 Å, order 0.89"], "forming": ["Mo–O 3.79 Å, order 0.00", "H–H 1.90 Å, order 0.03"], "charge_on_the_first_reactants_atoms_e": 0.07}]}], "rates": {"°C": [100, 200, 300, 400], "log10_rate_constant_cm3_per_molecule_and_s": {"ωB97M-V": [-46.2, -39.6, -35.2, -32.1], "PW6B95-D3(BJ)": [-44.7, -38.4, -34.2, -31.3], "PBE0-D3(BJ)": [-45.0, -38.7, -34.4, -31.4], "r²SCAN-D4": [-42.3, -36.5, -32.7, -29.9], "range": [3.9, 3.1, 2.5, 2.2]}, "ωB97M-V_log10_chance_per_collision": [-36.8, -30.3, -25.9, -22.9], "ωB97M-V_limited_at_300_°C_by": "a saddle", "ωB97M-V_tunnelling_factor_at_the_highest_saddle": [2.2, 1.6, 1.4, 1.2]}, "run_times": ["search over shapes, conformers and spins, with the learned potential OrbMol-v2, 2 runs (35 to 39 atoms): 283 to 435 s each on 16 vCPUs (Intel Xeon).", "ωB97X-D3(BJ) relaxations and vibrations, and single points in four functionals, in PySCF, 2 runs (35 to 39 atoms): 4,807 to 15,390 s each on 16 vCPUs (AMD EPYC).", "search over shapes, conformers and spins, with the learned potential OrbMol-v2, 2 runs (2 to 6 atoms): 12 s each on 4 vCPUs (AMD EPYC, Intel Xeon).", "ωB97X-D3(BJ) relaxations and vibrations, and single points in four functionals, in PySCF, 2 runs (2 to 6 atoms): 8 to 31 s each on 4 vCPUs (AMD EPYC).", "search for a reaction's path, with the learned potential OrbMol-v2, 2 runs (41 atoms): 3,683 to 4,634 s each on 16 vCPUs (AMD EPYC).", "ωB97X-D3(BJ) saddle search and vibrations, and single points in four functionals, in PySCF (41 atoms): 11,277 s on 16 vCPUs (AMD EPYC).", "ωB97X-D3(BJ) relaxation of a complex, its vibrations, and single points in four functionals, in PySCF (41 atoms): 12,006 s on 16 vCPUs (AMD EPYC)."]}